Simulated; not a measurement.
{"property": "how strain changes a point defect's energies", "host": "β-Ga2O3", "formula": "Ga2O3", "defect": "Ca on a site of Ga paired with an interstitial Li", "symbol": "Ca_Ga–Li_i", "method": "Plane-wave PAW DFT, in a supercell of 170 sites with one k-point away from Γ, Gaussian smearing of 0.01 eV and no symmetry, at 0 K and without vibrations, dispersion or spin–orbit coupling. Each charge starts from its own lowest site, structure and spin, which a search of many sites, rebonded shapes and random moves had found in r²SCAN and HSE06, without strain and with an older build. HSE06 relaxed the atoms to 0.005 eV/Å without strain, and to 0.01 at each strain of the series. DD-r²SCAN, r²SCAN and HSEsol each moved the atoms again, without strain. Each method has its own lattice and elastic constants, and its cutoff's middle is 510 eV in HSE06, 570 eV in DD-r²SCAN, 570 eV in r²SCAN and 570 eV in HSEsol. DD-r²SCAN is a dielectric-dependent global hybrid on r²SCAN, whose 26.5% of exact exchange is the inverse of r²SCAN's optical permittivity. G₀W₀ gives only the slope of the host's gap, on r²SCAN's orbitals and lattice and among 4×2×2 k-points, and warned that its gap or screening isn't converged. Each relaxed cell was searched for lower electronic states, with an open shell's net spin held. A strained one starts from the unstrained structure and magnetic order, so another form may come lower under strain. Dipoles come from the stress less the perfect supercell's, averaged over the defect's own symmetry. Charged formation energies have Kumagai and Oba's correction, with r²SCAN's static permittivity and its slope in the strain. Their dipoles take the band edge's own slope, in place of the program's estimated offset.", "known_error": "Against measurements, and as a share of their mean size, HSE06 missed the volumes of 12 dopants in Si, Ge, GaAs and diamond by 20% on average, the pressure shifts of 16 levels in Si, Ge, GaAs and InP by 19%, and the traceless dipoles of 6 defects in Si and diamond by 26%, with every clear sign right. Most of those levels' shifts are largely the band's own. No other host was checked, and so no oxide or nitride.", "definitions": "Strain and stress are positive in tension. The conventional cell's a lies along x and its b in the plane of x and y, and tensors are listed as xx, yy, zz, yz, xz and xy. The elastic dipole is minus the formation energy's slope in the strain, with the atoms' chemical potentials fixed. The relaxation volume is that energy's slope in the pressure, where 1 Å³ is 6.24 meV/GPa. It's the crystal's change of volume at a fixed number of sites. An atom's listed neighbours are only its nearest, and may leave out bonds that are over about a tenth longer. A charged defect's values depend on where its electrons go, and have the Fermi level tied to the valence band's top unless they name the conduction band. Where a strain splits either edge, dipoles and slopes take its mean, while the series takes the highest valence state and the lowest conduction one. Under biaxial strain the crystal is a film on the named plane with a free face, and under uniaxial stress a bar along the named direction with free sides, both by linear elasticity. The values hold only for the printed form and its copies under the host's symmetry. Any form on an unlike site or along an unlike bond wasn't strained, though it can lie close in energy and have slopes of the other sign.", "notes": ["All the methods share a supercell and k-point that needn't have the host's symmetry. Where an unpaired electron has nearly equal orbitals to choose from, that can pick one or turn the dipole.", "r²SCAN has no value for the charge +1, since its spin was shared out differently."], "host_crystal": {"space_group": "C2/m", "a_b_c_Å": {"HSE06": [12.279, 3.042, 5.808], "DD-r²SCAN": [12.163, 3.017, 5.77], "r²SCAN": [12.256, 3.04, 5.809], "HSEsol": [12.166, 3.019, 5.764]}, "β_in_HSE06_degrees": 103.8, "volume_per_atom_Å3": {"HSE06": 10.53, "DD-r²SCAN": 10.28, "r²SCAN": 10.51, "HSEsol": 10.28}, "bulk_modulus_GPa": {"HSE06": 181, "DD-r²SCAN": 197, "r²SCAN": 181, "HSEsol": 190}, "elastic_constants_in_HSE06_GPa": {"C11": 246, "C12": 127, "C13": 135, "C15": -19, "C22": 357, "C23": 81, "C25": 14, "C33": 358, "C35": 8, "C44": 52, "C46": 18, "C55": 76, "C66": 99}, "band_gap_eV": {"HSE06": 4.19, "DD-r²SCAN": 5.74, "r²SCAN": 3.02, "HSEsol": 4.31}, "gap_under_pressure_meV_per_GPa": {"HSE06": 46.3, "DD-r²SCAN": 44.7, "r²SCAN": 45.0, "HSEsol": 44.4, "G₀W₀": 53.8}, "dipole_to_add_per_unit_charge_for_the_conduction_band_in_HSE06_eV": [8.4, 7.8, 9.0, 0.0, -0.6, 0.0]}, "states": [{"charge": 1, "net_spin_μB": 1, "structure_in_HSE06": {"point_group_within_0.04_Å": "1", "in_words": "One Ca has 6 O at 2.15 to 2.32 Å and 1 Ga at 3.06 Å, and lies on a site of Ga, which in the perfect crystal has 6 neighbours at a mean 2.00 Å. One Li lies between the sites, with 3 O at 1.74 to 1.80 Å and 2 Ga at 2.33 to 2.37 Å. The host's other largest moves are O by 0.40 Å and O by 0.36 Å. The largest moments, in μB, are 0.80 on O.", "nearest_atoms_Å": ["Ca 0.69 1.62 -0.75", "Li -0.71 -1.62 0.75", "O -2.27 -1.40 1.48", "O 0.32 -0.19 0.46", "O 0.44 -2.95 0.36", "O 2.81 1.65 -0.42", "O -1.38 1.66 -1.61", "O 0.82 -0.04 -2.32", "O 0.81 3.35 -2.29", "O 0.29 3.50 0.54", "Ga 0.88 -1.43 -0.95", "Ga -2.79 -1.39 -0.34"]}, "Bader_charges_and_volumes_in_HSE06": "Ca +1.60 e and 10.6 Å³; Li +0.87 e and 2.5 Å³; the perfect host's Ga +2.01 e and 7.7 Å³; the perfect host's O -1.34 e and 12.4 Å³", "elastic_dipole_eV": {"HSE06": [25.5, 22.4, 14.7, -1.7, 4.8, -0.7], "DD-r²SCAN": [27.6, 24.7, 15.7, -1.7, 5.1, -1.0], "HSEsol": [22.5, 21.2, 11.8, -2.3, 4.9, 0.8]}, "relaxation_volume_Å3": {"HSE06": 19.3, "DD-r²SCAN": 19.3, "HSEsol": 16.4}, "relaxation_volume_with_the_Fermi_level_at_the_conduction_band_Å3": {"HSE06": 26.7, "DD-r²SCAN": 26.4, "HSEsol": 23.5}, "slopes_of_the_formation_energy": {"meV_per_%_of_biaxial_strain": {"(0 0 1)": {"HSE06": -396, "DD-r²SCAN": -432, "HSEsol": -369}}, "meV_per_%_of_strain_under_uniaxial_stress": {"[1 0 0]": {"HSE06": -158, "DD-r²SCAN": -172, "HSEsol": -143}}}}, {"charge": 0, "net_spin_μB": 0, "structure_in_HSE06": {"point_group_within_0.1_Å": "1", "in_words": "One Ca has 6 O at 2.16 to 2.33 Å and 2 Ga at 3.08 to 3.09 Å, and lies on a site of Ga, which in the perfect crystal has 6 neighbours at a mean 2.00 Å. One Li lies between the sites, with 3 O at 1.74 to 1.80 Å and 3 Ga at 2.35 to 2.52 Å. The host's other largest moves are O by 0.37 Å and O by 0.32 Å.", "nearest_atoms_Å": ["Ca 0.68 1.64 -0.77", "Li -0.70 -1.64 0.77", "O -2.29 -1.42 1.44", "O 0.30 -0.21 0.43", "O 0.43 -2.96 0.34", "O 2.83 1.63 -0.48", "O 0.20 3.42 0.41", "O -1.39 1.62 -1.67", "O 0.80 3.33 -2.35", "O 0.82 -0.06 -2.36", "Ga 0.85 -1.43 -0.99", "Ga -2.78 -1.41 -0.38", "Ga 0.94 -2.98 2.13", "Ga 0.66 4.73 -0.88"]}, "Bader_charges_and_volumes_in_HSE06": "Ca +1.59 e and 10.4 Å³; Li +0.87 e and 2.5 Å³", "elastic_dipole_eV": {"HSE06": [24.9, 21.4, 13.2, -0.6, 3.2, -0.9], "DD-r²SCAN": [26.6, 23.4, 14.1, -0.6, 3.3, -1.2], "r²SCAN": [25.0, 21.7, 13.1, -0.5, 3.0, -1.1], "HSEsol": [25.3, 22.1, 13.4, -0.5, 3.1, -1.1]}, "relaxation_volume_Å3": {"HSE06": 18.4, "DD-r²SCAN": 18.2, "r²SCAN": 18.6, "HSEsol": 18.0}, "slopes_of_the_formation_energy": {"meV_per_%_of_biaxial_strain": {"(0 0 1)": {"HSE06": -387, "DD-r²SCAN": -416, "r²SCAN": -390, "HSEsol": -393}}, "meV_per_%_of_strain_under_uniaxial_stress": {"[1 0 0]": {"HSE06": -154, "DD-r²SCAN": -164, "r²SCAN": -154, "HSEsol": -157}}}}], "levels": [{"transition": "(+1/0)", "above_the_valence_band_eV": {"HSE06": 0.5, "DD-r²SCAN": 1.26, "HSEsol": 0.45}, "growth_of_its_distance_from_the_valence_band_meV_per_GPa": {"HSE06": -6, "DD-r²SCAN": -7, "HSEsol": 10}, "growth_of_its_distance_from_the_conduction_band_meV_per_GPa": {"HSE06": 52, "DD-r²SCAN": 51, "HSEsol": 35}}], "agreement_of_the_methods": "Each of the defect's volumes and slopes has 3 to 4 methods. Of the 9 that aren't close to zero, they differ on the sign of 1 (the shift of (+1/0) from the valence band), and their range is a median 15% of the largest size. They differ on the order of the charges' volumes.", "series_in_HSE06": {"hydrostatic_pressure": {"volume_change_%": [-1.5, 0.0, 1.5], "pressure_GPa": [2.8, 0.0, -2.63], "band_gap_eV": [4.316, 4.19, 4.065], "charge_+1": {"change_in_formation_energy_meV": [322, 0, -323], "the_same_at_the_conduction_band_meV": [448, 0, -448], "mean_distance_from_Ca_to_its_6_nearest_O_Å": [2.245, 2.254, 2.265], "mean_distance_from_Li_to_its_3_nearest_O_Å": [1.759, 1.772, 1.784]}, "charge_0": {"change_in_formation_energy_meV": [315, 0, -307], "mean_distance_from_Ca_to_its_6_nearest_O_Å": [2.237, 2.248, 2.26], "mean_distance_from_Li_to_its_3_nearest_O_Å": [1.759, 1.771, 1.783]}, "(+1/0)_above_the_valence_band_eV": [0.496, 0.504, 0.52]}, "biaxial_strain_on_(0 0 1)": {"strain_%": [-2.0, -1.0, 0.0, 1.0, 2.0], "stress_GPa": [-7.17, -3.62, 0.0, 3.62, 7.17], "volume_change_per_unit_strain": 1.39, "band_gap_eV": [4.386, 4.293, 4.19, 4.038, 3.861], "rise_of_the_valence_top_beyond_its_mean_slope_meV": [-2, -1, 0, 41, 98], "charge_+1": {"change_in_formation_energy_meV": [783, 397, 0, -350, -682], "the_same_at_the_conduction_band_meV": [979, 500, 0, -502, -1011], "mean_distance_from_Ca_to_its_6_nearest_O_Å": [2.238, 2.241, 2.254, 2.267, 2.281], "mean_distance_from_Li_to_its_3_nearest_O_Å": [1.74, 1.756, 1.772, 1.789, 1.807]}, "charge_0": {"change_in_formation_energy_meV": [791, 391, 0, -383, -762], "mean_distance_from_Ca_to_its_6_nearest_O_Å": [2.222, 2.235, 2.248, 2.262, 2.277], "mean_distance_from_Li_to_its_3_nearest_O_Å": [1.74, 1.755, 1.771, 1.788, 1.806]}, "(+1/0)_above_the_valence_band_eV": [0.512, 0.498, 0.504, 0.47, 0.424]}, "uniaxial_stress_along_[1 0 0]": {"strain_%": [-1.0, 0.0, 1.0], "stress_GPa": [-1.6, 0.0, 1.59], "volume_change_per_unit_strain": 0.39, "band_gap_eV": [4.221, 4.19, 4.157], "charge_+1": {"change_in_formation_energy_meV": [157, 0, -156], "the_same_at_the_conduction_band_meV": [188, 0, -189], "mean_distance_from_Ca_to_its_6_nearest_O_Å": [2.252, 2.254, 2.256], "mean_distance_from_Li_to_its_3_nearest_O_Å": [1.766, 1.772, 1.779]}, "charge_0": {"change_in_formation_energy_meV": [154, 0, -155], "mean_distance_from_Ca_to_its_6_nearest_O_Å": [2.246, 2.248, 2.251], "mean_distance_from_Li_to_its_3_nearest_O_Å": [1.765, 1.771, 1.777]}, "(+1/0)_above_the_valence_band_eV": [0.501, 0.504, 0.504]}}, "run_times": ["HSE06 relaxation and search for lower states of the perfect supercell, in the DFT code (170 atoms): 29 s on one H200.", "HSE06 relaxation and search for lower states, in the DFT code, 2 runs (171 atoms): 31 to 41 s each on one H100.", "HSE06 relaxations and searches for lower states under strain of the perfect supercell, in the DFT code, 2 runs (170 atoms): 53 to 57 s each on one H200.", "HSE06 relaxations and searches for lower states under strain of the perfect supercell, in the DFT code (170 atoms): 91 s on one H100.", "HSE06 relaxations and searches for lower states under strain, in the DFT code, 2 runs (171 atoms): 215 to 300 s each on one H100.", "DD-r²SCAN relaxation and search for lower states of the perfect supercell, in the DFT code (170 atoms): 42 s on one H200.", "DD-r²SCAN relaxation and search for lower states, in the DFT code, 2 runs (171 atoms): 46 to 54 s each on one H100.", "r²SCAN relaxation and search for lower states of the perfect supercell, in the DFT code (170 atoms): 139 s on 8 vCPUs (AMD EPYC).", "r²SCAN relaxation and search for lower states, in the DFT code, 2 runs (171 atoms): 295 to 1,059 s each on 8 vCPUs (AMD EPYC 9755).", "HSEsol relaxation and search for lower states of the perfect supercell, in the DFT code (170 atoms): 41 s on one H100.", "HSEsol relaxation and search for lower states, in the DFT code, 2 runs (171 atoms): 42 to 74 s each on one H100."]}